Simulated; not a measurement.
{"formula": "(H3O)PF6", "space_group": "P-1", "property": "effective masses", "method": {"name": "r²SCAN+rVV10 without spin–orbit coupling or phonons, as the bare bands' conductivity masses, averaged over each edge's carriers at 300 K", "program": "The DFT code and BoltzTraP2 26.3.1"}, "notes": ["A carrier's mass is the harmonic mean over directions.", "The distance to the next band is the least at one k-point, among the states within 0.1 eV of the edge.", "Values are capped at 50 mₑ. A heavier mass is only rough, and the interpolation's noise can make it far too light.", "Coordinates of k are in the reciprocal axes of the conventional cell.", "The remaining notes are on the crystal's structure and ground state.", "In a crystal of molecules, the gap in r²SCAN+rVV10 was typically 35 to 45% narrower than by G₀W₀ in our tests."], "caution": "Some of these results are doubtful; see the notes after them.", "structure": {"cell": {"a": 4.586, "b": 6.245, "c": 7.132, "alpha": 87.69, "beta": 86.99, "gamma": 78.93}, "sites": [["H", "2i", 0.0707, 0.134, 0.1762], ["H", "2i", 0.1105, 0.3752, 0.2369], ["H", "2i", 0.0965, 0.761, 0.6312], ["P", "2i", 0.4714, 0.7642, 0.2566], ["O", "2i", 0.0257, 0.7297, 0.7611], ["F", "2i", 0.2426, 0.8939, 0.1022], ["F", "2i", 0.1977, 0.8222, 0.4156], ["F", "2i", 0.3555, 0.5408, 0.2161], ["F", "2i", 0.3172, 0.361, 0.5865], ["F", "2i", 0.274, 0.2925, 0.9039], ["F", "2i", 0.4289, 0.0101, 0.7048]], "relaxed_in": "r²SCAN+rVV10", "starting_structure": "a guess, made by putting other elements into another crystal's structure, and relaxing or resizing it with learned potentials"}, "values": {"electron_mass_mₑ": 0.59, "electron_masses_by_direction_mₑ": {"at 18° from [11−1]": 0.56, "at 13° from [011]": 0.59, "at 32° from [1−10]": 0.64}, "electron_density_of_states_mass_mₑ": 0.59, "effective_density_of_conduction_states_at_300_K_per_cm3": 1.1e+19, "conduction_bottom_at": "Γ", "distance_to_the_next_conduction_band_eV": 2.19, "hole_mass_mₑ": 13, "hole_masses_by_direction_mₑ": {"at 28° from [111]": 6.7, "at 12° from [1−1−1]": 13, "at 11° from [01−1]": "over 50"}, "hole_density_of_states_mass_mₑ": 12, "effective_density_of_valence_states_at_300_K_per_cm3": 1.1e+21, "valence_top_at": "zone-boundary point k = (0, 0.5, 0.5)", "distance_to_the_next_valence_band_eV": 0.02}, "ground_state": {"method": "r²SCAN+rVV10", "program": "dft", "energy_above_hull_meV_per_atom": 0, "magnetic_order": "none"}, "notes_on_the_results": {"notes": ["Holes, whose edge lies at the zone-boundary point k = (0, 0.5, 0.5): 6.70 mₑ at 28° from [111], 12.9 at 12° from [1−1−1] and 110 at 11° from [01−1], with a harmonic mean of 12.7. Their density-of-states mass, with all bands and valleys, is 12.2 mₑ. At the edge's own wavevector, the next band lies 0.15 eV lower. Among the states within 0.1 eV of the edge, that vertical distance falls to about 0.02 eV."], "on_the_method": {"known_error": "We have no test on crystals of molecules or on bands as narrow as its holes', whose masses depend strongly on the functional, and whose real carriers often hop as small polarons."}}, "run_times": {"this_property": ["r²SCAN+rVV10 single point with band energies, 5 runs (22 atoms, 48 k-points): from 11 s (bands at 136 k-points) to 21 s (bands at 237 k-points) on 16 vCPUs (Intel Xeon), summing to 80 s.", "BoltzTraP2, band interpolation and Boltzmann transport (22 atoms, 7 bands, 641 irreducible k-points): 16 s on 4 vCPUs (Intel Xeon).", "Together these used 22 vCPU-minutes."]}}